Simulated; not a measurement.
{"formula": "LiRa4Sb3O12", "space_group": "Im-3m", "property": "orbital make-up of the electronic states", "method": {"name": "r²SCAN, with Löwdin's projections of the states", "program": "our DFT code", "known_error": "In our tests on 61 crystals, our DFT code and VASP agreed within 0.05 eV on a centre and 1 point on a share nine times in ten, but another choice of orbitals often changes a share by 10 to 60% of itself, and typically moves a centre by 0.1 eV, or by 0.3 for an early metal's d and 0.7 for a metal's p."}, "notes": ["Our DFT code projects the states on free atoms' orbitals, made orthogonal by Löwdin's method, and our own script averages over energy, so counts and shares are approximate.", "A shell's centre is the mean energy of the middle 80% of its filled states, over all its element's atoms, and its marks are the means around their 10% and 90% points. Its count includes its share of the bonds, so a formally empty shell has one too.", "What a shell has below the lowest energy that is counted, as in the 2s bands of N, O and F, is left out, so its count can be short.", "Energies are from the valence-band top, and states are counted down to −12 eV, or −17 for Sb 5s. A shell may have gaps between its marks, so its centre is a mean and needn't be a level. Weight in a distant band can pull a mark far out, and the centre too.", "The shares of the highest filled and the lowest empty state are means over any states that are degenerate with them. Those within 0.3 eV can differ, since a flatter band nearby can outweigh that state.", "The rest of the states lies in shells that aren't named, such as most elements' outer s, or in no orbital, as between the atoms. Most metals' empty p shells aren't projected on, so their neighbours' counts and shares take in part of that weight.", "The empty d shell of Ra is projected on for the shares, and not for the counts.", "The d shell of Ra is wide enough to take in part of the neighbours' states, so its weight in the filled states can be too high.", "These states are calculated without spin–orbit coupling, which would split Sb 5p.", "The remaining notes are on the crystal's structure and ground state.", "Nearly all the compounds of Ra from which the hull is built are copies of like elements' compounds, so a missing competing phase is likelier than usual.", "The gap in r²SCAN is typically 20 to 30% too narrow, by our tests."], "structure": {"cell": {"a": 8.372}, "sites": [["Li", "2a", 0, 0, 0], ["Ra", "8c", 0.25, 0.25, 0.25], ["Sb", "6b", 0, 0.5, 0.5], ["O", "12d", 0.25, 0, 0.5], ["O", "12e", 0.2724, 0, 0]], "relaxed_in": "r²SCAN", "starting_structure": "a guess, made by putting other elements into another crystal's structure, with its cell estimated from like compounds, by learned potentials and a fit to DFT's volumes"}, "values": {"filled_shells": {"Sb 5s": {"electrons_per_atom": 0.7, "centre_eV": -7.67, "lower_mark_eV": -9.1, "upper_mark_eV": -4.8}, "Sb 5p": {"electrons_per_atom": 1.1, "centre_eV": -4.33, "lower_mark_eV": -7.5, "upper_mark_eV": -2.1}, "O 2p": {"electrons_per_atom": 5.2, "centre_eV": -1.65, "lower_mark_eV": -5.3, "upper_mark_eV": -0.3}}, "shares_within_0.3_eV_of_the_valence_band_top_percent": {"O 2p": 96, "Ra 6d": 1, "the rest": 3}, "shares_within_0.3_eV_of_the_conduction_band_bottom_percent": {"Sb 5s": 36, "O 2p": 34, "Ra 6d": 3, "the rest": 26}, "shares_of_the_highest_filled_state_percent": {"O 2p": 99, "the rest": 1}, "shares_of_the_lowest_empty_state_percent": {"Sb 5s": 36, "O 2p": 31, "Ra 6d": 3, "the rest": 30}}, "ground_state": {"method": "r²SCAN", "program": "our DFT code", "energy_above_hull_meV_per_atom": 0, "magnetic_order": "none"}, "run_times": {"this_property": ["Our DFT code, r²SCAN single point with density of states, 2 runs (20 atoms, 5×5×5 k-mesh, 10×10×10 k-mesh for the density of states): 28 to 38 s each on 16 vCPUs (Intel Xeon).", "Of these, the runs added for the analysis of the shells (methods run: r²SCAN) used 10 vCPU-minutes.", "Of these, the runs added for the analysis of the band edges (methods run: r²SCAN) used 7.5 vCPU-minutes.", "A calculation may also rest on runs that weren't added for it."]}}